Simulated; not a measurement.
{"formula": "Ir6CuGa5", "space_group": "Cmmm", "property": "plasma frequency and Fermi velocity", "method": {"name": "r²SCAN", "program": "The DFT code and BoltzTraP2 26.3.1", "known_error": "In our tests on 28 metals, its plasma frequencies missed the measured ones by 13% in the median and were mostly too high, most of all in the magnets Fe and FeSn, at 1.7 and 2.6 times the measured."}, "notes": ["BoltzTraP2 interpolated the bands from 220 irreducible k-points. The sums over the Fermi surface are at 300 K, without spin–orbit coupling. The plasma frequency is Drude's, unscreened. All electrons are taken to have one mean free path λ, which isn't calculated. Correlations that make electrons heavier are left out."], "structure": {"cell": {"a": 4.251, "b": 12.77, "c": 6.025}, "sites": [["Ir", "4k", 0, 0, 0.2557], ["Ir", "8n", 0, 0.3313, 0.249], ["Cu", "2b", 0.5, 0, 0], ["Ga", "2c", 0.5, 0, 0.5], ["Ga", "4i", 0, 0.161, 0], ["Ga", "4j", 0, 0.1676, 0.5]], "relaxed_in": "r²SCAN", "starting_structure": "a guess, made by putting other elements into another crystal's structure, and relaxing or resizing it with learned potentials"}, "values": {"plasma_frequency_eV": 5.19, "rms_fermi_velocity_1e5_m_per_s": 8.47, "resistivity_times_mean_free_path_1e-16_ohm_m2": 16.1, "lowest_plasma_frequency_eV": 4.8, "highest_plasma_frequency_eV": 5.49, "resistivity_times_mean_free_path_along_best_axis_1e-16_ohm_m2": 14.7, "resistivity_times_mean_free_path_along_worst_axis_1e-16_ohm_m2": 18.7}, "ground_state": {"method": "r²SCAN", "program": "dft", "energy_above_hull_meV_per_atom": 0, "magnetic_order": "none"}, "notes_on_the_results": {"notes": ["The plasma frequency is 5.49 eV along a, 5.27 along c and 4.80 along b, with a root mean square of 5.19. On their own k-mesh, these sums have 0.20 states per eV and atom at the Fermi level.", "The resistivity times λ is 14.7 × 10⁻¹⁶ Ω m² along a, 15.5 along c and 18.7 along b, with a harmonic mean of 16.1."]}, "run_times": {"this_property": ["r²SCAN single point with band energies, 3 runs (12 atoms, 270 k-points): from 10 s (bands at 88 k-points) to 19 s (bands at 320 k-points) on 16 vCPUs (AMD EPYC), summing to 42 s.", "BoltzTraP2, band interpolation and Boltzmann transport, 2 runs (12 atoms, 6 bands): 8 s (88 irreducible k-points) and 9 s (220 irreducible k-points) on 4 vCPUs (AMD EPYC).", "Together these used 12 vCPU-minutes."]}}